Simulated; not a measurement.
{"material": "amorphous Si₈₆La₁₄ oxynitride with 19% N", "family": "silicate, aluminate and oxynitride glasses", "design": {"Al": 0, "Mg": 0, "Sr": 0, "La": 14, "Y": 0, "Sc": 0, "Ta": 0, "Ti": 0, "nitrogen": 19}, "nominal_atomic_percent": {"Si": 31.13, "La": 5.07, "O": 51.68, "N": 12.12}, "method": "One small cell of this glass, which a learned potential quenched from the melt. r²SCAN in the DFT code relaxed the atoms without spin, in a cell whose volume the potential had set, and HSE06 was run on the result. A gap lies between a cell's highest filled and lowest empty levels at Γ, so tail and defect states count. The formation energy is from the elements' crystals and O₂ and N₂ molecules, with no correction. The quench is many orders of magnitude faster than any real melt's, and the glass has no hydrogen or pores, so a deposited film may be denser or lighter. This composition may crystallise, unmix or lose nitrogen when it is really melted.", "check_against_measurements": "None of these values has been checked against measurements.", "atoms_in_the_cell": {"La": 5, "N": 9, "O": 42, "Si": 24}, "shows_crystalline_order": false, "formation_energy_ev_per_atom": -2.639, "r2scan_gap_ev": 3.474, "hse06_gap_ev": 4.548, "relaxation": {"converged": true, "steps": 8, "energy_change_ev": -0.167, "largest_force_left_ev_per_angstrom": 0.046}, "structure_from_the_learned_potential": {"cubic_cell_side_angstrom": 10.399, "positions_angstrom": {"La": [[5.066, 7.018, 9.728], [9.61, 5.107, 2.461], [9.696, 2.745, 5.577], [3.048, 4.174, 4.901], [0.626, 8.944, 2.376]], "N": [[9.94, 9.019, 7.784], [1.76, 5.517, 6.574], [8.509, 1.787, 1.475], [3.127, 8.372, 1.9], [1.133, 3.906, 1.273], [1.889, 0.193, 7.811], [4.386, 0.382, 3.346], [0.726, 0.943, 1.84], [7.72, 3.273, 3.675]], "O": [[7.424, 8.504, 8.434], [3.998, 1.276, 0.547], [9.412, 8.48, 10.291], [10.102, 0.944, 9.438], [9.472, 5.279, 4.796], [3.771, 2.019, 8.289], [7.32, 9.284, 3.162], [6.949, 8.346, 0.69], [9.706, 4.624, 7.251], [7.334, 4.115, 1.11], [6.61, 0.647, 4.988], [3.931, 6.316, 5.44], [8.171, 9.209, 5.741], [4.017, 6.134, 8.038], [1.553, 8.605, 9.531], [4.605, 8.256, 4.197], [9.762, 1.069, 6.856], [5.245, 2.76, 4.938], [5.829, 2.791, 9.693], [0.171, 2.75, 3.348], [0.082, 6.526, 8.749], [9.133, 0.542, 3.911], [3.634, 5.897, 2.99], [8.725, 7.271, 2.385], [5.694, 2.342, 2.152], [2.978, 2.526, 2.681], [8.296, 2.914, 9.411], [6.044, 6.939, 2.714], [7.706, 0.225, 9.904], [6.718, 5.342, 9.327], [3.534, 3.725, 10.292], [2.552, 8.107, 7.077], [7.433, 4.309, 6.078], [2.075, 2.446, 6.155], [5.642, 5.155, 4.342], [1.347, 4.381, 9.042], [8.358, 6.875, 6.704], [2.727, 6.021, 0.468], [1.108, 6.605, 2.454], [2.044, 9.41, 4.025], [4.12, 9.013, 8.987], [4.07, 0.715, 6.077]], "Si": [[2.659, 6.76, 1.961], [6.541, 3.875, 4.721], [2.9, 1.364, 7.061], [3.068, 6.58, 6.826], [4.85, 6.622, 3.939], [8.468, 8.436, 7.124], [9.713, 1.428, 2.613], [7.243, 2.822, 2.135], [2.123, 4.503, 0.067], [3.522, 9.198, 3.375], [4.276, 2.403, 9.754], [5.041, 1.065, 4.832], [7.022, 3.886, 9.874], [0.159, 0.263, 7.972], [8.689, 5.415, 6.184], [7.256, 7.901, 2.298], [2.662, 9.119, 8.366], [0.098, 8.081, 9.088], [1.418, 2.484, 2.076], [7.782, 10.09, 4.465], [4.265, 1.569, 2.13], [0.72, 5.289, 7.86], [8.716, 1.504, 10.123], [7.889, 9.029, 9.924]]}}, "structure_relaxed_by_dft": {"cubic_cell_side_angstrom": 10.399, "positions_angstrom": {"La": [[5.026, 6.962, 9.69], [9.59, 5.131, 2.469], [9.784, 2.735, 5.618], [3.016, 4.23, 4.877], [0.668, 8.916, 2.52]], "N": [[9.929, 9.024, 7.809], [1.758, 5.506, 6.563], [8.5, 1.806, 1.485], [3.082, 8.376, 1.948], [1.111, 3.858, 1.227], [1.892, 0.196, 7.806], [4.391, 0.398, 3.347], [0.712, 0.897, 1.896], [7.694, 3.335, 3.637]], "O": [[7.425, 8.465, 8.449], [3.954, 1.281, 0.531], [9.425, 8.408, 10.306], [10.145, 0.953, 9.465], [9.493, 5.273, 4.801], [3.705, 2.077, 8.278], [7.296, 9.291, 3.17], [6.966, 8.316, 0.695], [9.702, 4.619, 7.279], [7.298, 4.107, 1.06], [6.585, 0.662, 5.01], [3.838, 6.373, 5.36], [8.146, 9.215, 5.755], [4.025, 6.168, 7.963], [1.552, 8.623, 9.526], [4.67, 8.267, 4.165], [9.754, 1.076, 6.9], [5.244, 2.79, 4.932], [5.826, 2.731, 9.676], [0.153, 2.771, 3.345], [0.124, 6.525, 8.739], [9.09, 0.579, 3.95], [3.719, 5.896, 2.915], [8.777, 7.319, 2.416], [5.658, 2.369, 2.13], [2.956, 2.511, 2.665], [8.291, 2.863, 9.405], [6.113, 6.909, 2.716], [7.771, 0.178, 9.945], [6.73, 5.272, 9.221], [3.57, 3.762, 10.306], [2.491, 8.115, 7.057], [7.449, 4.3, 6.079], [2.019, 2.461, 6.153], [5.656, 5.213, 4.423], [1.386, 4.369, 9.024], [8.382, 6.88, 6.687], [2.682, 6.033, 0.449], [1.151, 6.534, 2.52], [2.119, 9.435, 4.117], [4.115, 8.985, 8.956], [4.056, 0.759, 6.073]], "Si": [[2.67, 6.751, 1.956], [6.546, 3.903, 4.721], [2.866, 1.389, 7.049], [3.035, 6.614, 6.777], [4.881, 6.634, 3.905], [8.468, 8.439, 7.136], [9.692, 1.425, 2.628], [7.21, 2.846, 2.113], [2.13, 4.491, 0.062], [3.552, 9.196, 3.399], [4.254, 2.411, 9.747], [5.029, 1.098, 4.83], [7.012, 3.848, 9.821], [0.166, 0.258, 7.999], [8.702, 5.4, 6.192], [7.292, 7.907, 2.298], [2.657, 9.108, 8.351], [0.109, 8.074, 9.099], [1.393, 2.46, 2.08], [7.75, 10.1, 4.473], [4.248, 1.565, 2.112], [0.734, 5.275, 7.86], [8.749, 1.483, 10.14], [7.917, 8.98, 9.937]]}}, "run_times": ["a learned potential's quench at 7 K/ps in LAMMPS, 4 melts to a run, 4 runs (398 to 400 atoms): 2,864 to 4,769 s each on 4 vCPUs (AMD EPYC, Intel Xeon).", "a learned potential's quench of 6 small cells in LAMMPS (80 atoms): 173 s on 4 vCPUs (Intel Xeon).", "r²SCAN relaxation, 6 runs (80 to 83 atoms): 27 to 111 s each on 16 vCPUs (AMD EPYC, Intel Xeon).", "r²SCAN single point, 6 runs (80 to 83 atoms): 6 to 15 s each on 16 vCPUs (AMD EPYC, Intel Xeon).", "HSE06 single point, 6 runs (80 to 83 atoms): 11 to 17 s each on 16 vCPUs (AMD EPYC)."]}